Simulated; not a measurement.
{"reaction": "Co(tmeda)Cl2 + SiH3N(CH3)2 → Co(N(CH3)2)(tmeda)Cl + SiH3Cl", "what": "Exchange of ligands in the gas: Cl on Co changes places with N(CH3)2 on the Si of SiH3N(CH3)2.", "abbreviations": {"tmeda": "tetramethylethylenediamine, C6H16N2"}, "about": "One reaction of two uncharged molecules in the gas. The first is a precursor for atomic layer or chemical vapour deposition, a fragment of one or the product of its earlier exchanges, and the other a co-reactant, etchant, by-product or radical that it may meet. Such reactions run where doses overlap, and are only analogues of those on a surface. The reaction was listed by rule, so the same pair may react faster in another way, and its molecules may never have been made. Each is taken as a monomer, though some, such as BH3 and many of Al's, dimerise. Formulas show which atoms are joined, and no multiple bonds.", "method": {"program": "PySCF 2.15.1, in Gaussian basis sets with density fitting. Elements beyond Kr have scalar-relativistic core potentials, and lighter ones no relativity.", "search": "The learned potential OrbMol-v2 searched each molecule's shapes, conformers and spins. It sought the path from random guesses with the bonds half made, and by drawing the free molecules together, and followed each saddle down on both sides. Isomers of one complex are taken to interconvert freely.", "structures": "The lowest few forms of each molecule and the lowest path's saddles were relaxed in ωB97X-D3(BJ), in def2-TZVP with def2-SVP on C and H. So were that path's intermediates, and the reactants' complex and the deepest one where the potential binds them by over 34 kJ/mol, in one whole spin. That functional also gave the harmonic vibrations (by finite differences), the dipoles, the Mayer bond orders and the Hirshfeld charges, whose free atoms are spherical, spin-restricted Hartree–Fock ones.", "energies": "Single points on those structures in def2-TZVPD, with no counterpoise correction. ωB97M-V is the main method, and each molecule has the spin that is lowest in it. Open shells are unrestricted, and so is a singlet saddle, pair's complex or molecule with a partly filled d shell, where ωB97X-D3(BJ) finds that lower. Those states were tested for stability only in that functional, from which the others start. The d⁰ molecules of Cr, Ru and Os were tested too, unless a doubt says otherwise, but are taken as open shells only where all four functionals prefer that by 8 kJ/mol or more, since exact exchange favours it. Other singlet molecules are restricted and untested. r²SCAN has no exact exchange, and usually puts barriers too low. Spin–orbit coupling is left out, but for the levels of free O, OH and halogen atoms, which are from separate first-order PBE0 runs in our DFT code.", "thermal_terms": "Ideal gases at 1 bar, of rigid rotors with unscaled harmonic vibrations, each in one conformer. The entropy of modes under about 100 cm⁻¹ is damped by Grimme's formula. All the methods share these terms.", "rates": "Transition-state theory from the free reactants over each saddle, with Eckart's tunnelling. That is in series with their meeting, as hard spheres 5 Å across, and with the products' parting, by detailed balance with such a meeting (or for a single product, with its falling apart at kT/h). They're forward rates, in the limit of high pressure, with any complex in a steady state. An error of 10 kJ/mol changes one eightfold at 300 °C. The shared entropies' error can be tenfold too, and isn't in the spread."}, "known_errors": ["Against measurements on small molecules, ωB97M-V missed three of our five marks. Its reaction enthalpies are off by 7 kJ/mol on average (8%) in 27 cases with no transition metal, which passed, and by 20 (24%) in 14 with one, which missed. Its 16 rates of abstraction are off threefold on average, which passed. Its 12 other rates are off twentyfold, and their changes between like cases by 106%, which missed. The worst are its only two of transition metals: Ti(NMe2)4 with NH3 is ten million times too slow, for no known reason, and Fe(CO)4 with H2, which changes spin, 20,000 times too fast. Its 20 activation energies are off by 7 kJ/mol (42%), which missed. In that order CCSD(T), which lacks that Ti case, is off by 6%, 16%, elevenfold, eightfold and 21%. Four more cases have no calculated rate. Nearly all the rates are of silanes and germanes, and none is of Mo, W, Ru, Rh or Ir, nor of an exchange between centres, a silylation, an addition to an oxo or a transfer of O.", "In 47 random cases with a rate, most of them small, a separate search from other random starts gave one over ten times higher in 1 (2%), by 300,000 times, and over ten times lower in 2.", "DFT refines only the potential's lowest saddle for a stage, unless that fails. "], "molecules": {"Co(tmeda)Cl2": {"spin": "quartet", "reacting_bonds": ["Co–Cl 2.21 Å, order 0.85"], "charges_e": ["Co +0.26"], "dipole_D": 8.75, "symmetry_number": 2}, "SiH3N(CH3)2": {"spin": "singlet", "reacting_bonds": ["Si–N 1.72 Å, order 1.11"], "charges_e": ["Si +0.34"], "dipole_D": 1.06, "symmetry_number": 1}, "Co(N(CH3)2)(tmeda)Cl": {"spin": "quartet", "reacting_bonds": ["Co–N 1.86 Å, order 0.87"], "charges_e": ["Co +0.25"], "dipole_D": 7.12, "symmetry_number": 1}, "SiH3Cl": {"spin": "singlet", "reacting_bonds": ["Si–Cl 2.05 Å, order 1.13"], "charges_e": ["Si +0.34"], "dipole_D": 1.34, "symmetry_number": 3}}, "reaction_enthalpy_at_298_K_kJ_mol": {"ωB97M-V": 94.0, "PW6B95-D3(BJ)": 89.7, "PBE0-D3(BJ)": 90.6, "r²SCAN-D4": 76.4, "range": "17.6 kJ/mol, 20% of their mean size", "signs": "agree"}, "of_which_zero_point_kJ_mol": -3.7, "reaction_entropy_at_298_K_J_mol_K": -14.5, "ωB97M-V_reaction_free_energy_at_1_bar_kJ_mol": {"100 °C": 99.6, "200 °C": 101.4, "300 °C": 103.3, "400 °C": 105.1}, "paths": [{"whole_spin": "quartet", "tries": 96, "path": "The lowest found. A lower one may exist.", "stages": [{"no_barrier": "On the potential the free products can fall together into the reactants' complex with no barrier. ωB97X-D3(BJ) single points at 22 places on that approach, from +4 to -145 kJ/mol over those molecules in their lowest spins, show none over 4 kJ/mol, though one between two of them wouldn't show, and that functional and basis tend to bind more than ωB97M-V does."}], "lowest_complexes_found": [{"what": "the reactants' complex", "enthalpy_over_the_free_reactants_at_298_K_kJ_mol": {"ωB97M-V": -39.5, "PW6B95-D3(BJ)": -36.2, "PBE0-D3(BJ)": -28.1, "r²SCAN-D4": -24.8, "range": "14.7 kJ/mol, 46% of their mean size", "signs": "agree"}, "entropy_at_298_K_J_mol_K": -206.9, "parting": ["Co–Cl 2.30 Å, order 0.72", "Si–N 1.79 Å, order 0.88"], "forming": ["Co–N 2.24 Å, order 0.30", "Si–Cl 3.03 Å, order 0.14"], "charge_on_the_first_reactants_atoms_e": -0.05, "spin_on_them": 2.93}]}], "rates": {"no_saddle": "The methods enter only by the reaction's free energy, so their agreement says nothing of the rate's error.", "°C": [100, 200, 300, 400], "log10_rate_constant_cm3_per_molecule_and_s": {"ωB97M-V": [-23.5, -20.7, -18.8, -17.5], "PW6B95-D3(BJ)": [-22.9, -20.2, -18.4, -17.2], "PBE0-D3(BJ)": [-23.0, -20.3, -18.5, -17.3], "r²SCAN-D4": [-21.0, -18.7, -17.2, -16.2], "range": [2.5, 2.0, 1.6, 1.3]}, "ωB97M-V_log10_chance_per_collision": [-13.9, -11.2, -9.4, -8.1], "ωB97M-V_limited_at_300_°C_by": "the products' parting, so this is only a ceiling, and the need to line up can make the real rate far lower"}, "run_times": ["search over shapes, conformers and spins, with the learned potential OrbMol-v2, 2 runs (27 to 35 atoms): 89 to 333 s each on 16 vCPUs (AMD EPYC).", "ωB97X-D3(BJ) relaxations and vibrations, and single points in four functionals, in PySCF, 2 runs (27 to 35 atoms): 9,839 to 19,791 s each on 16 vCPUs (AMD EPYC, Intel Xeon).", "search over shapes, conformers and spins, with the learned potential OrbMol-v2, 2 runs (5 to 13 atoms): 12 to 20 s each on 4 vCPUs (AMD EPYC).", "ωB97X-D3(BJ) relaxations and vibrations, and single points in four functionals, in PySCF, 2 runs (5 to 13 atoms): 37 to 245 s each on 4 vCPUs (AMD EPYC).", "search for a reaction's path, with the learned potential OrbMol-v2 (40 atoms): 3,368 s on 16 vCPUs (AMD EPYC).", "ωB97X-D3(BJ) single points along a path, in PySCF (40 atoms): 8,799 s on 32 vCPUs (Intel Xeon).", "ωB97X-D3(BJ) relaxation of a complex, its vibrations, and single points in four functionals, in PySCF (40 atoms): 21,692 s on 32 vCPUs (Intel Xeon)."]}